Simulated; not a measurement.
{"property": "how strain changes a point defect's energies", "host": "SiGe ordered as zinc blende", "formula": "SiGe", "defect": "Sn on a site of Ge paired with a vacancy of Si", "symbol": "Sn_Ge–v_Si", "method": "Plane-wave PAW DFT, in a supercell of 256 sites with one k-point away from Γ, Gaussian smearing of 0.01 eV and no symmetry, at 0 K and without vibrations, dispersion or spin–orbit coupling. Each charge starts from its own lowest site, structure and spin, which a search of many sites, rebonded shapes and random moves had found in r²SCAN and HSE06, without strain and with an older build. Other low shapes or spins were tried again here, and any that came lower was taken. HSE06 relaxed the atoms to 0.005 eV/Å without strain, and to 0.01 at each strain of the series. DD-r²SCAN and r²SCAN each moved the atoms again, without strain. Each method has its own lattice and elastic constants, and its cutoff's middle is 390 eV in HSE06, 450 eV in DD-r²SCAN and 450 eV in r²SCAN. DD-r²SCAN is a dielectric-dependent global hybrid on r²SCAN, whose 7.7% of exact exchange is the inverse of r²SCAN's optical permittivity. G₀W₀ gives only the slope of the host's gap, on r²SCAN's orbitals and lattice and among 6×6×6 k-points. Each relaxed cell was searched for lower electronic states, with an open shell's net spin held. A strained one starts from the unstrained structure and magnetic order, so another form may come lower under strain. Dipoles come from the stress less the perfect supercell's, averaged over the defect's own symmetry. Charged formation energies have Kumagai and Oba's correction, with r²SCAN's static permittivity and its slope in the strain. Their dipoles take the band edge's own slope, in place of the program's estimated offset.", "known_error": "Against measurements, and as a share of their mean size, HSE06 missed the volumes of 12 dopants in Si, Ge, GaAs and diamond by 20% on average, the pressure shifts of 16 levels in Si, Ge, GaAs and InP by 19%, and the traceless dipoles of 6 defects in Si and diamond by 26%, with every clear sign right. Most of those levels' shifts are largely the band's own. No other host was checked, and so no oxide or nitride.", "definitions": "Strain and stress are positive in tension. The conventional cell's a lies along x and its b in the plane of x and y, and tensors are listed as xx, yy, zz, yz, xz and xy. The elastic dipole is minus the formation energy's slope in the strain, with the atoms' chemical potentials fixed. The relaxation volume is that energy's slope in the pressure, where 1 Å³ is 6.24 meV/GPa. It's the crystal's change of volume at a fixed number of sites. An atom's listed neighbours are only its nearest, and may leave out bonds that are over about a tenth longer. So these volumes and the series leave out the new site that a vacancy's atom may take elsewhere, which its formation volume and enthalpy would include. A charged defect's values depend on where its electrons go, and have the Fermi level tied to the valence band's top unless they name the conduction band. Where a strain splits either edge, dipoles and slopes take its mean, while the series takes the highest valence state and the lowest conduction one. Under biaxial strain the crystal is a film on the named plane with a free face, and under uniaxial stress a bar along the named direction with free sides, both by linear elasticity. Slopes are for the printed orientation under each equivalent plane or direction. The series takes at each sign the one that lowers the energy most, as if the defect could turn. Each charge is oriented and turned by itself, so the difference of two charges' printed slopes needn't be a level's.", "notes": ["At the charge 0: Another spin lay close in the search, so the spin is uncertain.", "By the search it can also take the charge +1, at which it wasn't strained."], "host_crystal": {"space_group": "F-43m", "a_b_c_Å": {"HSE06": [5.551, 5.551, 5.551], "DD-r²SCAN": [5.539, 5.539, 5.539], "r²SCAN": [5.547, 5.547, 5.547]}, "volume_per_atom_Å3": {"HSE06": 21.38, "DD-r²SCAN": 21.24, "r²SCAN": 21.33}, "bulk_modulus_GPa": {"HSE06": 85, "DD-r²SCAN": 87, "r²SCAN": 84}, "elastic_constants_in_HSE06_GPa": {"C11": 150, "C12": 53, "C44": 76}, "band_gap_eV": {"HSE06": 1.1, "DD-r²SCAN": 1.08, "r²SCAN": 0.77}, "gap_under_pressure_meV_per_GPa": {"HSE06": -17.6, "DD-r²SCAN": -16.5, "r²SCAN": -17.5, "G₀W₀": -11.4}, "dipole_to_add_per_unit_charge_for_the_conduction_band_in_HSE06_eV": [-1.5, -1.5, -1.5, 0.0, 0.0, 0.0]}, "states": [{"charge": 0, "net_spin_μB": 2, "structure_in_HSE06": {"point_group_within_0.04_Å": "3m", "in_words": "One Sn has 3 Si at 2.70 Å and 3 Ge at 3.15 Å, and lies 0.82 Å from a site of Ge, which in the perfect crystal has 4 neighbours at a mean 2.40 Å. A site of Si, which in the perfect crystal has 4 neighbours at a mean 2.40 Å, is empty, with 1 Sn at 1.58 Å and 3 Ge at 2.30 Å from its middle. The largest moments, in μB, are 0.26 on Ge, 0.26 on Ge and 0.26 on Ge.", "nearest_atoms_Å": ["Sn -0.46 -0.46 0.46", "Ge 1.74 -0.97 -1.74", "Ge -0.97 1.74 -1.74", "Ge 1.74 1.74 0.97", "Si -2.23 0.54 2.23", "Si -2.23 -2.23 -0.54", "Si 0.54 -2.23 2.23"]}, "Bader_charges_and_volumes_in_HSE06": "Sn +0.35 e and 26.4 Å³; the perfect host's Ge -0.29 e and 23.2 Å³; the perfect host's Si +0.29 e and 19.6 Å³", "elastic_dipole_eV": {"HSE06": [-5.3, -5.3, -5.3, 5.3, 5.3, -5.3], "DD-r²SCAN": [-5.2, -5.2, -5.2, 5.4, 5.4, -5.4], "r²SCAN": [-5.4, -5.4, -5.4, 5.3, 5.3, -5.3]}, "relaxation_volume_Å3": {"HSE06": -10.0, "DD-r²SCAN": -9.6, "r²SCAN": -10.3}, "slopes_of_the_formation_energy": {"meV_per_%_of_biaxial_strain": {"(0 0 1), (0 1 0), (1 0 0)": {"HSE06": 69, "DD-r²SCAN": 68, "r²SCAN": 70}}, "meV_per_%_of_strain_under_uniaxial_stress": {"[1 1 0], [1 0 -1], [0 1 -1]": {"HSE06": 88, "DD-r²SCAN": 88, "r²SCAN": 89}, "[1 -1 0], [0 1 1], [1 0 1]": {"HSE06": -22, "DD-r²SCAN": -23, "r²SCAN": -21}}}}, {"charge": -1, "net_spin_μB": 1, "structure_in_HSE06": {"point_group_within_0.04_Å": "m", "in_words": "One Sn has 3 Si at 2.70 to 2.73 Å, 2 Ge at 2.97 Å and 1 Ge at 3.19 Å, and lies 0.89 Å from a site of Ge, which in the perfect crystal has 4 neighbours at a mean 2.40 Å. A site of Si, which in the perfect crystal has 4 neighbours at a mean 2.40 Å, is empty, with 1 Sn at 1.51 Å and 3 Ge at 2.22 to 2.34 Å from its middle. The largest moments, in μB, are 0.30 on Ge.", "nearest_atoms_Å": ["Sn -0.45 -0.41 0.45", "Ge 1.69 1.59 0.96", "Ge -0.96 1.59 -1.69", "Ge 1.76 -1.01 -1.77", "Si -2.25 0.50 2.25", "Si -2.22 -2.24 -0.52", "Si 0.52 -2.24 2.22"]}, "Bader_charges_and_volumes_in_HSE06": "Sn +0.48 e and 24.8 Å³", "elastic_dipole_eV": {"HSE06": [-5.0, -8.6, -5.0, 5.8, 7.2, -5.8], "DD-r²SCAN": [-4.9, -8.3, -4.9, 5.9, 7.5, -5.9], "r²SCAN": [-5.1, -7.9, -5.1, 5.7, 7.7, -5.7]}, "relaxation_volume_Å3": {"HSE06": -11.7, "DD-r²SCAN": -11.2, "r²SCAN": -11.4}, "relaxation_volume_with_the_Fermi_level_at_the_conduction_band_Å3": {"HSE06": -8.9, "DD-r²SCAN": -8.5, "r²SCAN": -8.6}, "slopes_of_the_formation_energy": {"meV_per_%_of_biaxial_strain": {"(0 0 1), (1 0 0)": {"HSE06": 101, "DD-r²SCAN": 97, "r²SCAN": 95}, "(0 1 0)": {"HSE06": 39, "DD-r²SCAN": 41, "r²SCAN": 46}}, "meV_per_%_of_strain_under_uniaxial_stress": {"[1 1 0], [0 1 -1]": {"HSE06": 109, "DD-r²SCAN": 108, "r²SCAN": 104}, "[1 -1 0], [0 1 1]": {"HSE06": -12, "DD-r²SCAN": -14, "r²SCAN": -13}, "[1 0 -1]": {"HSE06": 93, "DD-r²SCAN": 98, "r²SCAN": 102}, "[1 0 1]": {"HSE06": -56, "DD-r²SCAN": -58, "r²SCAN": -58}}}}, {"charge": -2, "net_spin_μB": 0, "structure_in_HSE06": {"point_group_within_0.04_Å": "3m", "in_words": "One Sn has 3 Si at 2.74 to 2.75 Å and 3 Ge at 2.92 Å, and lies 1.01 Å from a site of Ge, which in the perfect crystal has 4 neighbours at a mean 2.40 Å. A site of Si, which in the perfect crystal has 4 neighbours at a mean 2.40 Å, is empty, with 1 Sn at 1.39 Å and 3 Ge at 2.23 Å from its middle.", "nearest_atoms_Å": ["Sn -0.40 0.40 -0.40", "Ge 1.62 1.02 1.62", "Ge 1.62 -1.62 -1.02", "Ge -1.02 -1.62 1.62", "Si -2.24 2.24 0.47", "Si -2.24 -0.47 -2.24", "Si 0.47 2.24 -2.24"]}, "Bader_charges_and_volumes_in_HSE06": "Sn +0.61 e and 23.2 Å³", "elastic_dipole_eV": {"HSE06": [-6.7, -6.7, -6.7, 7.6, -7.6, 7.6], "DD-r²SCAN": [-6.4, -6.4, -6.4, 7.7, -7.7, 7.7], "r²SCAN": [-6.2, -6.2, -6.2, 7.5, -7.5, 7.5]}, "relaxation_volume_Å3": {"HSE06": -12.7, "DD-r²SCAN": -11.9, "r²SCAN": -11.8}, "relaxation_volume_with_the_Fermi_level_at_the_conduction_band_Å3": {"HSE06": -7.1, "DD-r²SCAN": -6.6, "r²SCAN": -6.2}, "slopes_of_the_formation_energy": {"meV_per_%_of_biaxial_strain": {"(0 0 1), (0 1 0), (1 0 0)": {"HSE06": 87, "DD-r²SCAN": 83, "r²SCAN": 81}}, "meV_per_%_of_strain_under_uniaxial_stress": {"[1 1 0], [1 0 -1], [0 1 1]": {"HSE06": -37, "DD-r²SCAN": -40, "r²SCAN": -39}, "[1 -1 0], [0 1 -1], [1 0 1]": {"HSE06": 121, "DD-r²SCAN": 120, "r²SCAN": 117}}}}], "levels": [{"transition": "(0/-1)", "above_the_valence_band_eV": {"HSE06": 0.47, "DD-r²SCAN": 0.46, "r²SCAN": 0.31}, "growth_of_its_distance_from_the_valence_band_meV_per_GPa": {"HSE06": -11, "DD-r²SCAN": -10, "r²SCAN": -7}, "growth_of_its_distance_from_the_conduction_band_meV_per_GPa": {"HSE06": -7, "DD-r²SCAN": -7, "r²SCAN": -10}}, {"transition": "(-1/-2)", "above_the_valence_band_eV": {"HSE06": 0.66, "DD-r²SCAN": 0.65, "r²SCAN": 0.5}, "growth_of_its_distance_from_the_valence_band_meV_per_GPa": {"HSE06": -6, "DD-r²SCAN": -4, "r²SCAN": -2}, "growth_of_its_distance_from_the_conduction_band_meV_per_GPa": {"HSE06": -11, "DD-r²SCAN": -12, "r²SCAN": -15}}], "agreement_of_the_methods": "Each of the defect's volumes and slopes has 3 methods. Of the 21 that aren't close to zero, they agree on every sign, and their range is a median 7% of the largest size. They agree on the order of the charges' volumes. With r²SCAN in a supercell of 512 sites with its own shape and k-point, the relaxation volume of the charge 0 is -10.6 Å³ against -10.3, which differs by 2% of the host's volume per atom. Its dipole's components change by up to 0.7 eV and its principal values by 0.7, of at most 16.1. With r²SCAN in a supercell of 512 sites with its own shape and k-point, the relaxation volume of the charge -1 is -11.9 Å³ against -11.4, which differs by 2% of the host's volume per atom. Its dipole's components change by up to 1.8 eV and its principal values by 0.7, of at most 18.7. With r²SCAN in a supercell of 512 sites with its own shape and k-point, the relaxation volume of the charge -2 is -11.9 Å³ against -11.8, which differs by 0% of the host's volume per atom. Its dipole's components change by up to 0.2 eV and its principal values by 0.3, of at most 21.3.", "series_in_HSE06": {"hydrostatic_pressure": {"volume_change_%": [-1.5, 0.0, 1.5], "pressure_GPa": [1.32, 0.0, -1.23], "band_gap_eV": [1.074, 1.096, 1.118], "charge_0": {"change_in_formation_energy_meV": [-90, 0, 69], "mean_distance_from_Sn_to_its_3_nearest_Si_Å": [2.706, 2.703, 2.697], "mean_distance_from_an_empty_site_of_Si_to_its_neighbours_Å": [2.086, 2.124, 2.168]}, "charge_-1": {"change_in_formation_energy_meV": [-102, 0, 84], "mean_distance_from_Sn_to_its_3_nearest_Si_Å": [2.713, 2.717, 2.721], "mean_distance_from_an_empty_site_of_Si_to_its_neighbours_Å": [2.042, 2.072, 2.104]}, "charge_-2": {"change_in_formation_energy_meV": [-108, 0, 94], "mean_distance_from_Sn_to_its_3_nearest_Si_Å": [2.728, 2.745, 2.761], "mean_distance_from_an_empty_site_of_Si_to_its_neighbours_Å": [2.002, 2.019, 2.037]}, "(0/-1)_above_the_valence_band_eV": [0.458, 0.47, 0.485], "(-1/-2)_above_the_valence_band_eV": [0.652, 0.658, 0.668]}, "biaxial_strain_on_(0 0 1)_unless_another_is_named": {"strain_%": [-2.0, -1.0, 0.0, 1.0, 2.0], "stress_GPa": [-3.53, -1.71, 0.0, 1.6, 3.09], "volume_change_per_unit_strain": 1.29, "band_gap_eV": [0.855, 0.977, 1.096, 0.923, 0.755], "rise_of_the_valence_top_beyond_its_mean_slope_meV": [99, 47, 0, 88, 174], "what_spin–orbit_coupling_would_add_to_that_rise_meV": [1, 0, 0, -29, -40], "charge_0": {"change_in_formation_energy_meV": [-227, -92, 0, 42, 37], "mean_distance_from_Sn_to_its_3_nearest_Si_Å": [2.684, 2.699, 2.703, 2.693, 2.684], "mean_distance_from_an_empty_site_of_Si_to_its_neighbours_Å": [2.075, 2.096, 2.124, 2.168, 2.214]}, "charge_-1": {"plane": ["(0 0 1)", "(0 0 1)", null, "(0 1 0)", "(0 1 0)"], "change_in_formation_energy_meV": [-453, -184, 0, -68, -167], "mean_distance_from_Sn_to_its_3_nearest_Si_Å": [2.638, 2.694, 2.717, 2.704, 2.698], "mean_distance_from_an_empty_site_of_Si_to_its_neighbours_Å": [2.04, 2.049, 2.072, 2.112, 2.15]}, "charge_-2": {"change_in_formation_energy_meV": [-441, -199, 0, -104, -236], "mean_distance_from_Sn_to_its_3_nearest_Si_Å": [2.709, 2.73, 2.745, 2.754, 2.751], "mean_distance_from_an_empty_site_of_Si_to_its_neighbours_Å": [1.99, 2.004, 2.019, 2.036, 2.057]}, "(0/-1)_above_the_valence_band_eV": [0.244, 0.378, 0.47, 0.359, 0.267], "(-1/-2)_above_the_valence_band_eV": [0.67, 0.644, 0.658, 0.622, 0.589]}, "uniaxial_stress_along_[1 1 0]_unless_another_is_named": {"strain_%": [-1.0, 0.0, 1.0], "stress_GPa": [-1.62, 0.0, 1.55], "volume_change_per_unit_strain": 0.62, "band_gap_eV": [0.991, 1.096, 1.006], "rise_of_the_valence_top_beyond_its_mean_slope_meV": [71, 0, 42], "what_spin–orbit_coupling_would_add_to_that_rise_meV": [-24, 0, -8], "charge_0": {"direction": ["[1 1 0]", null, "[1 -1 0]"], "change_in_formation_energy_meV": [-104, 0, -28], "mean_distance_from_Sn_to_its_3_nearest_Si_Å": [2.701, 2.703, 2.707], "mean_distance_from_an_empty_site_of_Si_to_its_neighbours_Å": [2.115, 2.124, 2.14]}, "charge_-1": {"direction": ["[1 1 0]", null, "[1 0 1]"], "change_in_formation_energy_meV": [-194, 0, -99], "mean_distance_from_Sn_to_its_3_nearest_Si_Å": [2.707, 2.717, 2.724], "mean_distance_from_an_empty_site_of_Si_to_its_neighbours_Å": [2.07, 2.072, 2.081]}, "charge_-2": {"direction": ["[1 -1 0]", null, "[1 1 0]"], "change_in_formation_energy_meV": [-276, 0, -124], "mean_distance_from_Sn_to_its_3_nearest_Si_Å": [2.736, 2.745, 2.751], "mean_distance_from_an_empty_site_of_Si_to_its_neighbours_Å": [2.015, 2.019, 2.029]}, "(0/-1)_above_the_valence_band_eV": [0.38, 0.47, 0.399], "(-1/-2)_above_the_valence_band_eV": [0.576, 0.658, 0.633]}}, "run_times": ["r²SCAN relaxation and search for lower states of the perfect supercell, in the DFT code, 2 runs (256 to 512 atoms): 131 to 1,737 s each on 32 vCPUs (AMD EPYC, AMD EPYC 9755).", "r²SCAN relaxation, in the DFT code, 7 runs (255 atoms): 171 to 1,112 s each on 16 vCPUs (AMD EPYC, Intel Xeon).", "HSE06 relaxation and search for lower states of the perfect supercell, in the DFT code (256 atoms): 55 s on one H200.", "HSE06 relaxation, in the DFT code (255 atoms): 1,087 s on 32 vCPUs (AMD EPYC).", "HSE06 relaxation, in the DFT code (255 atoms): 823 s on 16 vCPUs (AMD EPYC).", "HSE06 relaxation and search for lower states, in the DFT code (255 atoms): 74 s on one H100.", "HSE06 relaxations and searches for lower states under strain of the perfect supercell, in the DFT code, 5 runs (256 atoms): 92 to 180 s each on one H200.", "HSE06 relaxations and searches for lower states under strain, in the DFT code, 3 runs (255 atoms): 455 to 527 s each on one H100.", "HSE06 relaxation and search for lower states, in the DFT code, 2 runs (255 atoms): 1,828 to 4,055 s each on 32 vCPUs (AMD EPYC).", "HSE06 relaxations and searches for lower states under strain of the perfect supercell, in the DFT code (256 atoms): 205 s on one H100.", "DD-r²SCAN relaxation and search for lower states of the perfect supercell, in the DFT code (256 atoms): 74 s on one H200.", "DD-r²SCAN relaxation and search for lower states, in the DFT code, 3 runs (255 atoms): 81 to 92 s each on one H100.", "r²SCAN relaxation and search for lower states, in the DFT code, 6 runs (255 to 511 atoms): 150 to 9,107 s each on 32 vCPUs (AMD EPYC, Intel Xeon).", "r²SCAN relaxation and search for lower states, in the DFT code, in which at least one calculation stopped for want of memory, 3 runs (511 atoms): 1,619 to 3,816 s each on 32 vCPUs (Intel Xeon)."]}